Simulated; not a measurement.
{"series": "OH replaced by F, on α-quartz SiO₂(10-10) with 7.6 vicinal silanols per nm²", "what_changes": "the coverage", "about": "These values are gathered from the members' own records, and the series may have further members that aren't given here. A pair of members is compared in the methods that have both. The methods disagree on it if two put it in opposite orders, each by more than any stated margin, and it's otherwise too close to tell if one is within that margin. Signs are counted likewise. A percentage is null where the mean size is within the margin. Agreement between methods doesn't show that they're right.", "quantities": [{"quantity": "the mean energy of OH(surface) + HF(g) → F(surface) + H₂O(g), in eV", "methods_and_checks": ["r²SCAN+rVV10, on the lowest structures that a search on learned potentials and DFT's relaxations found. A mean or a change counts from the starting surface. RPBE, rev-vdW-DF2 and HSE06 are single points on the r²SCAN+rVV10 structures and lattice, and of those only rev-vdW-DF2 has dispersion. The cell keeps the untreated lattice, so a modified layer can be strained. Energies have no zero-point, thermal or spin–orbit terms, and none is a barrier. These values haven't been checked against measurements."], "members": [{"member": "0.8 per nm², or 1/5 for each (1×1) cell of the unreconstructed face", "note": "The added atoms lie on the surface, and break none of its back bonds.", "r²SCAN+rVV10": -0.18, "RPBE": -0.22, "rev-vdW-DF2": -0.12, "HSE06": -0.17}, {"member": "2.3 per nm², or 3/5 for each (1×1) cell of the unreconstructed face", "note": "The added atoms lie on the surface, and break none of its back bonds.", "r²SCAN+rVV10": -0.21, "RPBE": -0.26, "rev-vdW-DF2": -0.16, "HSE06": -0.21}, {"member": "5.3 per nm², or 7/5 for each (1×1) cell of the unreconstructed face", "note": "The added atoms lie on the surface, and break none of its back bonds.", "r²SCAN+rVV10": -0.23, "RPBE": -0.27, "rev-vdW-DF2": -0.18, "HSE06": -0.22}, {"member": "7.6 per nm², or 2 for each (1×1) cell of the unreconstructed face", "note": "The added atoms lie on the surface, and break none of its back bonds.", "r²SCAN+rVV10": -0.24, "RPBE": -0.28, "rev-vdW-DF2": -0.19, "HSE06": -0.23}], "agreement": {"margin": 0.03, "all methods": {"on_each_member's_sign": {"agree": 4, "disagree": 0}, "on_each_pair's_order": {"agree": 2, "disagree": 0, "too_close_to_tell": 4}}, "RPBE against r²SCAN+rVV10": {"on_each_member's_sign": {"agree": 4, "disagree": 0}, "on_each_pair's_order": {"agree": 2, "disagree": 0, "too_close_to_tell": 4}, "mean_difference": -0.0425, "mean_absolute_difference_as_percent_of_the_mean_size": 19.8, "mean_absolute_difference_in_changes_between_members_as_percent_of_their_mean_size": 15.0}, "rev-vdW-DF2 against r²SCAN+rVV10": {"on_each_member's_sign": {"agree": 4, "disagree": 0}, "on_each_pair's_order": {"agree": 2, "disagree": 0, "too_close_to_tell": 4}, "mean_difference": 0.0525, "mean_absolute_difference_as_percent_of_the_mean_size": 24.4, "mean_absolute_difference_in_changes_between_members_as_percent_of_their_mean_size": 15.0}, "HSE06 against r²SCAN+rVV10": {"on_each_member's_sign": {"agree": 4, "disagree": 0}, "on_each_pair's_order": {"agree": 2, "disagree": 0, "too_close_to_tell": 4}, "mean_difference": 0.0075, "mean_absolute_difference_as_percent_of_the_mean_size": 3.5, "mean_absolute_difference_in_changes_between_members_as_percent_of_their_mean_size": 15.0}}}, {"quantity": "the rise of the vacuum level over the slab's inside, in eV", "methods_and_checks": ["r²SCAN+rVV10, on the lowest structures that a search on learned potentials and DFT's relaxations found. A mean or a change counts from the starting surface. RPBE, rev-vdW-DF2 and HSE06 are single points on the r²SCAN+rVV10 structures and lattice, and of those only rev-vdW-DF2 has dispersion. The cell keeps the untreated lattice, so a modified layer can be strained. Energies have no zero-point, thermal or spin–orbit terms, and none is a barrier. These values haven't been checked against measurements."], "members": [{"member": "0.8 per nm², or 1/5 for each (1×1) cell of the unreconstructed face", "r²SCAN+rVV10": 0.09, "RPBE": 0.09, "rev-vdW-DF2": 0.09, "HSE06": 0.09}, {"member": "2.3 per nm², or 3/5 for each (1×1) cell of the unreconstructed face", "r²SCAN+rVV10": -0.05, "RPBE": -0.05, "rev-vdW-DF2": -0.06, "HSE06": -0.04}, {"member": "5.3 per nm², or 7/5 for each (1×1) cell of the unreconstructed face", "r²SCAN+rVV10": 0.45, "RPBE": 0.43, "rev-vdW-DF2": 0.43, "HSE06": 0.47}, {"member": "7.6 per nm², or 2 for each (1×1) cell of the unreconstructed face", "r²SCAN+rVV10": 0.89, "RPBE": 0.86, "rev-vdW-DF2": 0.86, "HSE06": 0.93}], "agreement": {"margin": 0.03, "all methods": {"on_each_member's_sign": {"agree": 4, "disagree": 0}, "on_each_pair's_order": {"agree": 6, "disagree": 0}}, "RPBE against r²SCAN+rVV10": {"on_each_member's_sign": {"agree": 4, "disagree": 0}, "on_each_pair's_order": {"agree": 6, "disagree": 0}, "mean_difference": -0.0125, "mean_absolute_difference_as_percent_of_the_mean_size": 3.4, "mean_absolute_difference_in_changes_between_members_as_percent_of_their_mean_size": 3.5}, "rev-vdW-DF2 against r²SCAN+rVV10": {"on_each_member's_sign": {"agree": 4, "disagree": 0}, "on_each_pair's_order": {"agree": 6, "disagree": 0}, "mean_difference": -0.015, "mean_absolute_difference_as_percent_of_the_mean_size": 4.1, "mean_absolute_difference_in_changes_between_members_as_percent_of_their_mean_size": 3.1}, "HSE06 against r²SCAN+rVV10": {"on_each_member's_sign": {"agree": 4, "disagree": 0}, "on_each_pair's_order": {"agree": 6, "disagree": 0}, "mean_difference": 0.0175, "mean_absolute_difference_as_percent_of_the_mean_size": 4.7, "mean_absolute_difference_in_changes_between_members_as_percent_of_their_mean_size": 4.1}}}, {"quantity": "the energy to take off SiF₄(g), in eV", "methods_and_checks": ["r²SCAN+rVV10. Each value is one local removal from the lowest structure that a search found, with ligands from within 5 Å. What stays behind was only relaxed, so a value is an upper bound, and can jump by several eV between members with the atom that was within reach and how well its hole heals. All the methods share those structures, so their agreement doesn't make such a jump a trend in etching. None has been checked against a measurement. RPBE, rev-vdW-DF2 and HSE06 are single points on the r²SCAN+rVV10 structures and lattice, and of those only rev-vdW-DF2 has dispersion. The cell keeps the untreated lattice, so a modified layer can be strained. Energies have no zero-point, thermal or spin–orbit terms, and none is a barrier."], "members": [{"member": "5.3 per nm², or 7/5 for each (1×1) cell of the unreconstructed face", "note": "Bonds cut: 4 Si–O and 4 Si–F. It had none of its 4 ligands, and took 4 from other atoms.", "r²SCAN+rVV10": 5.33, "RPBE": 3.63, "rev-vdW-DF2": 4.68, "HSE06": 4.72}, {"member": "7.6 per nm², or 2 for each (1×1) cell of the unreconstructed face", "note": "Bonds cut: 3 Si–O and 3 Si–F. It had 1 of its 4 ligands, and took 3 from other atoms.", "r²SCAN+rVV10": 9.19, "RPBE": 7.07, "rev-vdW-DF2": 8.2, "HSE06": 8.61}], "agreement": {"margin": 0.03, "all methods": {"on_each_member's_sign": {"agree": 2, "disagree": 0}, "on_each_pair's_order": {"agree": 1, "disagree": 0}}, "RPBE against r²SCAN+rVV10": {"on_each_member's_sign": {"agree": 2, "disagree": 0}, "on_each_pair's_order": {"agree": 1, "disagree": 0}, "mean_difference": -1.91, "mean_absolute_difference_as_percent_of_the_mean_size": 26.3, "mean_absolute_difference_in_changes_between_members_as_percent_of_their_mean_size": 10.9}, "rev-vdW-DF2 against r²SCAN+rVV10": {"on_each_member's_sign": {"agree": 2, "disagree": 0}, "on_each_pair's_order": {"agree": 1, "disagree": 0}, "mean_difference": -0.82, "mean_absolute_difference_as_percent_of_the_mean_size": 11.3, "mean_absolute_difference_in_changes_between_members_as_percent_of_their_mean_size": 8.8}, "HSE06 against r²SCAN+rVV10": {"on_each_member's_sign": {"agree": 2, "disagree": 0}, "on_each_pair's_order": {"agree": 1, "disagree": 0}, "mean_difference": -0.595, "mean_absolute_difference_as_percent_of_the_mean_size": 8.2, "mean_absolute_difference_in_changes_between_members_as_percent_of_their_mean_size": 0.8}}}]}